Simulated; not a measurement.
{"material": "Pm-3m TmTl(100) on C2/m Ga₂O₃(100)", "family": "metals on semiconductors and insulators", "design": {"substrate": "Ga2O3", "film": "TmTl", "fit": 1}, "method": "One abrupt interface between two stoichiometric slabs in vacuum, at 0 K, with the film strained to the substrate. The bulk runs that line the slabs up are on that build too, but HSE06's edges are from an earlier one, and keep the places that they have there against the middle of r²SCAN+rVV10's gap. Indices are on the axes of each space group's standard setting. Each crystal was relaxed beforehand in r²SCAN+rVV10 in VASP. The learned potential PET-MAD ranked its faces and endings, and with D3 chose the arrangement, and but for magnetic metals and some other magnets set the film's thinning and inner displacements and each slab's far face, which DFT holds as they are. On earlier builds of our DFT code (PAW, 480 eV, dipole correction), r²SCAN+rVV10 first relaxed up to 6 Å on each side of the interface, and the same atoms of each slab alone, for up to three pairs of endings. The values are those of the pair with the highest work of separation less the cost of its two cuts, which is the potential's less what the bare slabs gain in DFT. Band edges are those of the unstrained bulk crystals in HSE06, plus any spin–orbit shift, lined up by the atoms' potentials in each slab's middle, and followed to the interface along any field there. The spin–orbit shifts of Ga₂O₃ are from r²SCAN in VASP.", "check_against_measurements": {"summary": "The barriers were compared with published measurements on 249 pairs, whatever face was measured and with a pair's two barriers related by its measured gap, and were 0.45 eV off for electrons and 0.53 for holes (root mean square), with the largest misses on wide gaps. Their differences between two substrates under one metal beat predicting none, though for electrons only narrowly without the gaps of over 5 eV, but those between two metals on one substrate didn't: they were 0.44 eV off against 0.38, though 70% of those measured at 0.2 eV or more had the right sign. The works were compared with those of 62 pairs, mostly from liquid drops on ceramics or glass and then raised by 28% (the median by which the solid metals' calculated surface energies exceed their liquids' measured surface tensions), and were 0.76 J/m² too high on average, most of all on nitrides, SiC and diamond, and their differences were worse than predicting none (1.04 against 0.54 J/m²). The dipole is unchecked. Where two metals' barriers were calculated to differ by 0.65 eV or more, the measured difference was typically a third of that, so a ranking of metals is the calculation's, and may not hold in real contacts. The 25 electron barriers that were calculated at 0.6 eV or less, with 1.5 eV or more for holes, were 0.5 eV too low on average. About a fifth of the library was added after this comparison: most of its magnets, ordered alloys and semimetals, every crystal of over 24 atoms, and those with Pr, Nd or a noble gas. Eleven electron barriers with those metals, seven of them Cr's, were then 0.77 eV off, or 0.43 without Cr on BN, which was 2.2 eV too low. Three more were stopped unfinished.", "properties": {"electron barrier": {"bar": "missed, with an error in a change of substrate of 0.63 eV, against a bar of 0.40 and 1.31 for predicting no change", "least_change_taken_as_resolved": "0.65 eV"}, "hole barrier": {"bar": "missed, with an error in a change of substrate of 0.80 eV, against a bar of 0.40 and 1.71 for predicting no change", "least_change_taken_as_resolved": "0.8 eV"}}, "failed": {"a barrier's change between two metals on one substrate": "an error of 0.44 eV, against a bar of 0.40 and 0.38 for predicting no change", "work of separation": "an error in a change of 1.04 J/m², against a bar of 0.45 and 0.54 for predicting no change"}}, "known_limit": "Against measurements of liquid metals on crystals with a gap, this method's works of separation did worse than predicting no change. They are those of ideal, clean faces, and can be many times the measured ones, above all on diamond, SiC and nitrides. Our DFT code often warns that a k-mesh, which is shifted off Γ, lacks the crystal's symmetry. For 107 bulk crystals with that warning, the HSE06 gaps were within 0.1 eV of VASP's. Its effect on the slabs is untested.", "warnings": ["Nothing tests how far the two crystals would react in time, or whether this interface could be grown. Other faces, endings or oxygen contents can give very different values."], "caution": "Some of these results are doubtful; see the notes after them.", "substrate": {"formula": "Ga2O3", "space_group": "C2/m", "lattice_lengths_A": [12.235, 3.04, 5.807], "face": "(100)", "cells_in_the_ending": 1, "outer_planes_before_relaxing": "GaO₂, Ga at 1.0 Å, O₂ at 2.1 Å", "on_the_relaxed_bare_face": "each element's outermost atom lies at a depth of 0.0 Å for O and 0.3 Å for Ga", "hse06_gap_eV": 4.17, "r2scan_rvv10_gap_without_spin_orbit_coupling_eV": 2.98, "spin_orbit_coupling_included": true, "bare_ionisation_energy_eV": 8.1, "bare_electron_affinity_eV": 3.93}, "film": {"formula": "TmTl", "space_group": "Pm-3m", "lattice_lengths_A": [3.707, 3.707, 3.707], "face": "(100)", "cells_in_the_ending": 1, "outer_planes_before_relaxing": "Tm, Tl at 1.9 Å", "on_the_relaxed_bare_face": "each element's outermost atom lies at a depth of 0.0 Å for Tm and 1.6 Å for Tl", "note": "The lattice lengths are the unstrained crystal's, and the bare levels the strained film's.", "bare_work_function_eV": 3.45}, "fit": "5 cells of TmTl(100) on 4 of Ga₂O₃(100), with [02-1] along [021], in 70.6 Å² and 200 atoms; the film is strained by +3.7% and −0.9% in the plane and −2.5% along its normal", "values": {"electron_barrier_eV": 0.02, "hole_barrier_eV": 4.14, "work_of_separation_J_per_m2": 2.89, "shortest_distance_across_A": 2.01, "interface_dipole_eV": -0.51}, "standard_errors": {"electron_barrier_eV": 0.2, "hole_barrier_eV": 0.2, "interface_dipole_eV": 0.2}, "definitions": {"electron_barrier_eV": "The substrate's conduction edge less the Fermi level.", "hole_barrier_eV": "The Fermi level less the substrate's valence edge.", "work_of_separation_J_per_m2": "The energy to part the interface into two relaxed slabs, with the film still strained.", "shortest_distance_across_A": "The shortest distance between an atom of the substrate and one of the film.", "interface_dipole_eV": "How far joining raises the film's levels against the substrate's, from where a common vacuum level puts them.", "standard_errors": "Rough allowances for tied endings, a field in a slab, charge in r²SCAN's bands or a semimetal's gap on the k-mesh. They aren't statistical, and leave out the method's own error."}, "search": ["the learned potential PET-MAD, with D3's dispersion, relaxed 32 placings of 2 pairs of endings, and has a work of separation of 2.71 J/m² for this one", "Ga₂O₃ ends, before relaxing and in one cell of its face, in GaO₂, Ga at 1.0 Å, O₂ at 2.1 Å", "TmTl ends, before relaxing and in one cell of its face, in Tm, Tl at 1.9 Å", "the potential has no spin, and was given Y in place of Tm"], "other_endings": [], "bonding": "shortest distance across 2.01 Å (Tm–O, the film's atom first); contacts within 1.17 times their covalent radii and 0.7 Å of both atoms' shortest: Tm–O 17.0 per nm² at 2.01–2.51 Å, Tm–Ga 2.8 per nm² at 2.77–2.78 Å", "structure": {"cell_A": [[6.079, 5.807, 0.0], [-6.079, 5.807, 0.0], [0.0, 0.0, 50.4]], "symbols": "O O Ga Ga O O Ga Ga O O O O Ga Ga O O Ga Ga O O O O Ga Ga O O Ga Ga O O O O Ga Ga O O Ga Ga O O O O Ga Ga O O Ga Ga O O O O Ga Ga O O Ga Ga O O O O Ga Ga O O Ga Ga O O O O Ga Ga O O Ga Ga O O O O Ga Ga O O Ga Ga O O O O Ga Ga O O Ga Ga O O O O Ga Ga O O Ga Ga O O O O Ga Ga O O Ga Ga O O O O Ga Ga O O Ga Ga O O O O Ga Ga O O Ga Ga O O O O Ga Ga O O Ga Ga O O O O Ga Ga O O Ga Ga O O Tl Tm Tl Tm Tl Tm Tl Tm Tl Tm Tl Tm Tl Tm Tl Tm Tl Tm Tl Tm Tl Tm Tl Tm Tl Tm Tl Tm Tl Tm Tl Tm Tl Tm Tl Tm Tl Tm Tl Tm", "substrate_atoms": 160, "positions_from_the_learned_potential_A": [[-1.52, 7.03, 6.69], [4.56, 4.52, 6.71], [3.04, 5.78, 6.97], [-1.52, 8.67, 7.57], [-3.04, 8.66, 8.63], [-3.04, 5.8, 8.86], [4.56, 5.77, 9.87], [-0.0, 8.76, 10.58], [-1.52, 9.96, 10.71], [-1.52, 7.38, 10.78], [-3.04, 8.56, 12.6], [-0.0, 5.95, 12.69], [-1.52, 7.16, 12.77], [3.04, 4.34, 13.58], [-1.52, 10.11, 14.62], [-1.52, 7.29, 14.7], [-3.04, 7.25, 15.74], [4.56, 4.43, 16.55], [3.04, 5.64, 16.63], [3.04, 3.03, 16.71], [-1.52, 10.01, 18.54], [-1.52, 7.41, 18.63], [-3.04, 8.62, 18.71], [4.56, 5.8, 19.52], [3.04, 5.76, 20.56], [3.04, 2.94, 20.64], [-1.52, 8.71, 21.68], [-0.0, 5.89, 22.49], [-1.52, 7.1, 22.57], [4.56, 4.49, 22.65], [3.07, 5.64, 24.5], [0.01, 8.93, 24.57], [-1.52, 10.09, 24.61], [-3.09, 7.26, 25.49], [-1.49, 7.22, 26.43], [4.6, 4.4, 26.57], [3.06, 4.45, 27.5], [-1.46, 7.02, 28.34], [3.16, 3.46, 29.07], [-2.56, 4.6, 29.5], [-4.56, 7.03, 6.69], [1.52, 4.52, 6.71], [-0.0, 5.78, 6.97], [1.52, 2.87, 7.57], [-0.0, 2.85, 8.63], [-0.0, 11.61, 8.86], [1.52, 5.77, 9.87], [3.04, 2.96, 10.58], [1.52, 4.15, 10.71], [1.52, 1.57, 10.78], [0.0, 2.75, 12.6], [-3.04, 5.95, 12.69], [-4.56, 7.16, 12.77], [0.0, 4.34, 13.58], [1.52, 4.3, 14.62], [1.52, 1.48, 14.7], [0.0, 1.44, 15.74], [1.52, 4.43, 16.55], [0.0, 5.64, 16.63], [-0.0, 3.03, 16.71], [1.52, 4.21, 18.54], [1.52, 1.6, 18.63], [0.0, 2.81, 18.71], [1.52, 5.8, 19.52], [-0.0, 5.76, 20.56], [-0.0, 2.94, 20.64], [1.52, 2.9, 21.68], [-3.04, 5.89, 22.49], [-4.56, 7.1, 22.57], [1.52, 4.49, 22.65], [-0.04, 5.61, 24.47], [3.05, 3.05, 24.6], [1.51, 4.22, 24.6], [0.03, 1.43, 25.6], [1.56, 1.54, 26.69], [1.52, 4.37, 26.54], [0.01, 4.19, 27.58], [-4.04, 7.47, 28.74], [0.5, 3.14, 29.02], [-0.31, 11.0, 29.21], [1.52, 7.03, 6.69], [-4.56, 4.52, 6.71], [-0.0, 11.58, 6.97], [1.52, 8.67, 7.57], [-0.0, 8.66, 8.63], [-0.0, 5.8, 8.86], [-4.56, 5.77, 9.87], [-3.04, 2.96, 10.58], [1.52, 9.96, 10.71], [1.52, 7.38, 10.78], [-0.0, 8.56, 12.6], [3.04, 5.95, 12.69], [1.52, 7.16, 12.77], [0.0, 10.15, 13.58], [1.52, 10.11, 14.62], [1.52, 7.29, 14.7], [-0.0, 7.25, 15.74], [-4.56, 4.43, 16.55], [0.0, 11.45, 16.63], [-0.0, 8.84, 16.71], [1.52, 10.01, 18.54], [1.52, 7.41, 18.63], [0.0, 8.62, 18.71], [-4.56, 5.8, 19.52], [-0.0, 11.56, 20.56], [-0.0, 8.75, 20.64], [1.52, 8.71, 21.68], [3.04, 5.89, 22.49], [1.52, 7.1, 22.57], [-4.56, 4.49, 22.65], [0.03, 11.51, 24.56], [-3.04, 3.1, 24.61], [1.53, 10.13, 24.65], [-0.07, 7.27, 25.25], [1.47, 7.22, 26.25], [-4.53, 4.53, 26.7], [0.01, 10.11, 27.64], [1.32, 7.15, 28.06], [-0.07, 8.43, 28.5], [0.1, 5.8, 28.6], [4.56, 7.03, 6.69], [-1.52, 4.52, 6.71], [-3.04, 5.78, 6.97], [-1.52, 2.87, 7.57], [3.04, 8.66, 8.63], [3.04, 5.8, 8.86], [-1.52, 5.77, 9.87], [-0.0, 2.96, 10.58], [-1.52, 4.15, 10.71], [-1.52, 1.57, 10.78], [3.04, 8.56, 12.6], [-0.0, 0.14, 12.69], [4.56, 7.16, 12.77], [-3.04, 4.34, 13.58], [-1.52, 4.3, 14.62], [-1.52, 1.48, 14.7], [3.04, 7.25, 15.74], [-1.52, 4.43, 16.55], [-3.04, 5.64, 16.63], [-3.04, 3.03, 16.71], [-1.52, 4.21, 18.54], [-1.52, 1.6, 18.63], [3.04, 8.62, 18.71], [-1.52, 5.8, 19.52], [-3.04, 5.76, 20.56], [-3.04, 2.94, 20.64], [-1.52, 2.9, 21.68], [-0.0, 0.08, 22.49], [4.56, 7.1, 22.57], [-1.52, 4.49, 22.65], [-3.05, 5.67, 24.54], [-0.03, 3.03, 24.69], [-1.53, 4.27, 24.64], [3.09, 7.26, 25.37], [4.52, 7.2, 26.59], [-1.56, 4.32, 26.69], [-3.06, 4.26, 27.76], [4.28, 7.2, 28.54], [2.6, 8.4, 28.5], [2.71, 5.93, 28.59], [2.62, 2.52, 43.71], [1.4, 4.85, 42.0], [2.62, 2.53, 40.16], [1.4, 4.85, 38.25], [2.62, 2.53, 36.44], [1.41, 4.96, 34.57], [2.45, 2.67, 32.62], [1.51, 4.7, 30.21], [0.19, 7.17, 43.71], [-1.03, 9.5, 42.0], [0.19, 7.18, 40.16], [-1.03, 9.5, 38.25], [0.19, 7.17, 36.44], [-1.07, 9.41, 34.44], [0.35, 7.14, 32.32], [-1.08, 9.36, 30.42], [-4.68, 4.85, 43.71], [0.19, 1.37, 42.0], [-4.67, 4.85, 40.16], [0.19, 1.37, 38.25], [-4.68, 4.85, 36.44], [0.14, 1.33, 34.5], [-4.79, 4.77, 32.64], [0.03, 1.19, 30.61], [-1.03, 3.69, 43.71], [-2.25, 6.01, 42.0], [-1.02, 3.69, 40.16], [-2.25, 6.01, 38.25], [-1.03, 3.69, 36.44], [-2.22, 6.01, 34.53], [-0.82, 3.78, 32.62], [-2.49, 6.13, 30.94], [3.84, 6.01, 43.71], [2.62, 8.33, 42.0], [3.84, 6.02, 40.16], [2.62, 8.34, 38.25], [3.83, 6.01, 36.44], [2.63, 8.31, 34.49], [3.7, 5.91, 32.44], [2.93, 8.63, 30.72]], "relaxed_positions_A": [[-1.52, 7.03, 6.69], [4.56, 4.52, 6.71], [3.04, 5.78, 6.97], [-1.52, 8.67, 7.57], [-3.04, 8.66, 8.63], [-3.04, 5.8, 8.86], [4.56, 5.77, 9.87], [-0.0, 8.76, 10.58], [-1.52, 9.96, 10.71], [-1.52, 7.38, 10.78], [-3.04, 8.56, 12.6], [0.0, 5.95, 12.69], [-1.52, 7.16, 12.77], [3.04, 4.34, 13.58], [-1.52, 10.11, 14.62], [-1.52, 7.29, 14.7], [-3.04, 7.25, 15.74], [4.56, 4.43, 16.55], [3.04, 5.64, 16.63], [3.04, 3.03, 16.71], [-1.52, 10.01, 18.54], [-1.52, 7.41, 18.63], [-3.04, 8.62, 18.71], [4.56, 5.8, 19.52], [3.04, 5.76, 20.56], [3.04, 2.94, 20.64], [-1.52, 8.71, 21.68], [0.0, 5.89, 22.49], [-1.52, 7.1, 22.57], [4.56, 4.49, 22.65], [3.04, 5.65, 24.47], [-0.03, 8.89, 24.43], [-1.54, 10.09, 24.63], [-3.07, 7.26, 25.47], [-1.47, 7.26, 26.4], [4.54, 4.41, 26.56], [3.06, 4.53, 27.63], [-1.42, 7.22, 28.32], [3.36, 3.88, 29.34], [-2.0, 4.69, 29.89], [-4.56, 7.03, 6.69], [1.52, 4.52, 6.71], [-0.0, 5.78, 6.97], [1.52, 2.87, 7.57], [-0.0, 2.85, 8.63], [-0.0, 11.61, 8.86], [1.52, 5.77, 9.87], [3.04, 2.96, 10.58], [1.52, 4.15, 10.71], [1.52, 1.57, 10.78], [0.0, 2.75, 12.6], [-3.04, 5.95, 12.69], [-4.56, 7.16, 12.77], [0.0, 4.34, 13.58], [1.52, 4.3, 14.62], [1.52, 1.48, 14.7], [0.0, 1.44, 15.74], [1.52, 4.43, 16.55], [0.0, 5.64, 16.63], [0.0, 3.03, 16.71], [1.52, 4.21, 18.54], [1.52, 1.6, 18.63], [0.0, 2.81, 18.71], [1.52, 5.8, 19.52], [0.0, 5.76, 20.56], [0.0, 2.94, 20.64], [1.52, 2.9, 21.68], [-3.04, 5.89, 22.49], [-4.56, 7.1, 22.57], [1.52, 4.49, 22.65], [-0.01, 5.62, 24.47], [3.03, 3.05, 24.57], [1.52, 4.24, 24.68], [0.03, 1.45, 25.55], [1.55, 1.44, 26.6], [1.53, 4.33, 26.64], [0.01, 4.35, 27.76], [-3.82, 6.68, 28.56], [0.61, 3.46, 29.27], [-0.25, 11.34, 29.04], [1.52, 7.03, 6.69], [-4.56, 4.52, 6.71], [-0.0, 11.58, 6.97], [1.52, 8.67, 7.57], [-0.0, 8.66, 8.63], [-0.0, 5.8, 8.86], [-4.56, 5.77, 9.87], [-3.04, 2.96, 10.58], [1.52, 9.96, 10.71], [1.52, 7.38, 10.78], [0.0, 8.56, 12.6], [3.04, 5.95, 12.69], [1.52, 7.16, 12.77], [0.0, 10.15, 13.58], [1.52, 10.11, 14.62], [1.52, 7.29, 14.7], [0.0, 7.25, 15.74], [-4.56, 4.43, 16.55], [0.0, 11.45, 16.63], [0.0, 8.84, 16.71], [1.52, 10.01, 18.54], [1.52, 7.41, 18.63], [0.0, 8.62, 18.71], [-4.56, 5.8, 19.52], [0.0, 11.56, 20.56], [0.0, 8.75, 20.64], [1.52, 8.71, 21.68], [3.04, 5.89, 22.49], [1.52, 7.1, 22.57], [-4.56, 4.49, 22.65], [-0.01, 11.51, 24.5], [-3.0, 3.07, 24.52], [1.52, 10.08, 24.61], [-0.03, 7.29, 25.26], [1.49, 7.25, 26.27], [-4.61, 4.3, 26.48], [0.02, 10.29, 27.54], [1.37, 7.45, 28.1], [-0.08, 8.66, 28.5], [0.15, 6.05, 28.58], [4.56, 7.03, 6.69], [-1.52, 4.52, 6.71], [-3.04, 5.78, 6.97], [-1.52, 2.87, 7.57], [3.04, 8.66, 8.63], [3.04, 5.8, 8.86], [-1.52, 5.77, 9.87], [-0.0, 2.96, 10.58], [-1.52, 4.15, 10.71], [-1.52, 1.57, 10.78], [3.04, 8.56, 12.6], [0.0, 0.14, 12.69], [4.56, 7.16, 12.77], [-3.04, 4.34, 13.58], [-1.52, 4.3, 14.62], [-1.52, 1.48, 14.7], [3.04, 7.25, 15.74], [-1.52, 4.43, 16.55], [-3.04, 5.64, 16.63], [-3.04, 3.03, 16.71], [-1.52, 4.21, 18.54], [-1.52, 1.6, 18.63], [3.04, 8.62, 18.71], [-1.52, 5.8, 19.52], [-3.04, 5.76, 20.56], [-3.04, 2.94, 20.64], [-1.52, 2.9, 21.68], [0.0, 0.08, 22.49], [4.56, 7.1, 22.57], [-1.52, 4.49, 22.65], [-3.02, 5.66, 24.5], [0.01, 3.04, 24.62], [-1.5, 4.26, 24.69], [3.09, 7.28, 25.37], [4.53, 7.19, 26.54], [-1.48, 4.24, 26.7], [-3.07, 4.59, 27.69], [4.31, 7.37, 28.47], [2.65, 8.72, 28.55], [2.75, 6.18, 28.53], [2.79, 2.82, 43.4], [1.57, 5.15, 41.69], [2.79, 2.83, 39.85], [1.57, 5.15, 37.93], [2.79, 2.83, 36.13], [1.59, 5.31, 34.27], [2.67, 2.91, 32.6], [1.7, 5.0, 30.26], [0.36, 7.47, 43.4], [-0.86, 9.8, 41.69], [0.36, 7.48, 39.85], [-0.86, 9.8, 37.93], [0.36, 7.47, 36.13], [-0.89, 9.69, 34.21], [0.51, 7.5, 32.18], [-0.9, 9.76, 30.37], [-4.51, 5.15, 43.4], [0.36, 1.67, 41.69], [-4.5, 5.15, 39.85], [0.36, 1.67, 37.93], [-4.51, 5.15, 36.13], [0.34, 1.6, 34.27], [-4.63, 5.1, 32.5], [0.28, 1.63, 30.34], [-0.86, 3.99, 43.4], [-2.08, 6.31, 41.69], [-0.85, 3.99, 39.85], [-2.08, 6.31, 37.93], [-0.86, 3.99, 36.13], [-2.03, 6.32, 34.34], [-0.71, 4.02, 32.72], [-2.2, 6.36, 30.99], [4.01, 6.31, 43.4], [2.79, 8.63, 41.69], [4.01, 6.32, 39.85], [2.79, 8.63, 37.93], [4.0, 6.31, 36.13], [2.78, 8.64, 34.28], [3.98, 6.27, 32.38], [3.13, 8.89, 30.67]], "largest_force_eV_per_A": 0.045}, "notes_on_the_results": {"warnings": ["The Fermi level has reached r²SCAN's own conduction band, whose carriers hold it back, so the barriers are less sure. The edges are read just behind the relaxed atoms.", "The joined cell has rearranged, moving an atom of O in Ga₂O₃ by 2.1 Å, and another search could end elsewhere.", "The crystals have begun to react or mix, and the values include that. These atoms have lost at least half of their shortest bonds to their own crystal, and are bonded to the other: 4 O of Ga₂O₃ (from Ga to Tm) and 1 Ga of Ga₂O₃ (from O to Tm).", "The 4f electrons of Tm are held in the core, as for a trivalent atom. The earlier builds, which ran the first relaxations and any first HSE06 run, had pslibrary's PAW files with an added f projector that was set by agreement with VASP."]}, "run_times": ["structure search with the learned potential PET-MAD and D3 (200 atoms): 613 s on 16 vCPUs (AMD EPYC).", "r²SCAN+rVV10 potentials and edges of a bulk crystal in our DFT code (10 atoms): 6 s on 16 vCPUs (AMD EPYC).", "HSE06 band edges of a bulk crystal in our DFT code (10 atoms): 10 s on 16 vCPUs (AMD EPYC).", "r²SCAN+rVV10 relaxation of a slab in our DFT code, 4 runs (40 to 200 atoms): 88 to 2,074 s each on 16 vCPUs (AMD EPYC, Intel Xeon).", "r²SCAN+rVV10 single point of a slab in our DFT code (200 atoms): 249 s on 60 vCPUs (Intel Xeon).", "r²SCAN+rVV10 single point of a slab in our DFT code, 2 runs (40 to 160 atoms): 78 to 182 s each on 16 vCPUs (AMD EPYC, Intel Xeon).", "r²SCAN+rVV10 single point of a slab in our DFT code (200 atoms): 356 s on 32 vCPUs (Intel Xeon).", "r²SCAN+rVV10 single point of a slab in our DFT code (160 atoms): 180 s on 16 vCPUs (AMD EPYC).", "r²SCAN+rVV10 single point of a slab in our DFT code (40 atoms): 187 s on 8 vCPUs (Intel Xeon).", "potentials and band edges of a bulk crystal in our DFT code, in r²SCAN+rVV10 (10 atoms): 11 s on 16 vCPUs (Intel Xeon).", "HSE06 band edges of Ga₂O₃, at listed points and over the zone, in our DFT code (10 atoms): 12 s on 16 vCPUs (Intel Xeon)."]}